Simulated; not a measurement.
{"formula": "KTlTeSe4", "space_group": "Cm", "property": "Bader charges", "method": {"name": "r²SCAN+rVV10, with Bader's analysis of the density", "program": "our DFT code", "known_error": "In our tests on over 100 crystals, our DFT code's and VASP's mean charges of an element differed by 0.01 e in the median, and by about 0.3 e at most, in perchlorates, where our DFT code's match a calculation with all the electrons."}, "notes": ["A Bader charge is not an oxidation state: in a salt it's usually smaller, and in an alloy it also counts how the atoms share the space.", "Our own script averages the atoms' charges, and gives any maximum of the density on a bond between two like atoms of a non-metal or metalloid to those atoms.", "The values leave out spin–orbit coupling.", "The remaining notes are on the crystal's structure and ground state.", "Without spin–orbit coupling, a narrow gap in r²SCAN+rVV10 of a compound of Sb, Te, Hg or Tl can be too wide as well as too narrow."], "values": {"mean_charges_e": {"K": 0.81, "Tl": 0.56, "Te": 0.36, "Se": -0.43}, "mean_basin_volumes_Å3": {"K": 20.9, "Tl": 30.3, "Te": 32.2, "Se": 30.5}}, "structure": {"cell": {"a": 10.56, "b": 8.381, "c": 5.172, "beta": 116.09}, "sites": [["K", "2a", 0, 0, 0], ["Tl", "2a", 0.3572, 0, 0.6636], ["Te", "2a", 0.6732, 0, 0.3159], ["Se", "4b", 0.0794, 0.2597, 0.5747], ["Se", "4b", 0.2603, 0.2548, 0.0566]], "relaxed_in": "r²SCAN+rVV10", "starting_structure": "a guess, made by putting other elements into another crystal's structure, and relaxing or resizing it with learned potentials"}, "ground_state": {"method": "r²SCAN+rVV10", "program": "our DFT code", "energy_above_hull_meV_per_atom": 1, "magnetic_order": "none"}, "run_times": {"this_property": ["Our DFT code, r²SCAN+rVV10 single point with Bader charges (7 atoms, 180 k-points): 42 s on 4 vCPUs (Intel Xeon)."]}}